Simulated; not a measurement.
{"series": "The (110) films of IrAl (CsCl type), with N on the upper face", "what_changes": "the thickness", "about": "These values are gathered from the members' own records, and the series may have further members that aren't given here. A pair of members is compared in the methods that have both. The methods disagree on it if two put it in opposite orders, each by more than any stated margin, and it's otherwise too close to tell if one is within that margin. Signs are counted likewise. A percentage is null where the mean size is within the margin. Agreement between methods doesn't show that they're right.", "quantities": [{"quantity": "the ballistic conductance per area along [001], in 1/(fΩ m²)", "methods_and_checks": ["Plane-wave DFT in VASP, for perfect, free-standing cuts through the crystal, relaxed in r²SCAN, and scaled to each other method's lattice. The cover has one atom in each repeat of the bare film, or 7.9 per nm². It's perfectly ordered, so it changes the bands but scatters nothing. Its atoms lie 3.0 Å apart, in rows that are 4.2 Å apart and run at 0° to [001] and 90° to [1-10]. PBEsol+SOC has spin–orbit coupling. Sizes are nominal. The ballistic conductance counts the open channels at 300 K, and isn't a resistivity. It hasn't been checked against measurements."], "members": [{"member": "0.64 nm, of Al3Ir3N", "note": "In r²SCAN the cover is unstable to its molecules at this coverage.", "r²SCAN": 0.962, "PBEsol": 1.0, "RPBE": 0.962, "PBEsol+SOC": 0.846}, {"member": "1.06 nm, of Al5Ir5N", "note": "In r²SCAN the cover is unstable to its molecules at this coverage.", "r²SCAN": 0.641, "PBEsol": 0.681, "RPBE": 0.617, "PBEsol+SOC": 0.668}], "agreement": {"margin": 0.01, "all methods": {"on_each_member's_sign": {"agree": 2, "disagree": 0}, "on_each_pair's_order": {"agree": 1, "disagree": 0}}, "PBEsol against r²SCAN": {"on_each_member's_sign": {"agree": 2, "disagree": 0}, "on_each_pair's_order": {"agree": 1, "disagree": 0}, "mean_difference": 0.039, "mean_absolute_difference_as_percent_of_the_mean_size": 4.9, "mean_absolute_difference_in_changes_between_members_as_percent_of_their_mean_size": 0.6}, "RPBE against r²SCAN": {"on_each_member's_sign": {"agree": 2, "disagree": 0}, "on_each_pair's_order": {"agree": 1, "disagree": 0}, "mean_difference": -0.012, "mean_absolute_difference_as_percent_of_the_mean_size": 1.5, "mean_absolute_difference_in_changes_between_members_as_percent_of_their_mean_size": 7.5}, "PBEsol+SOC against r²SCAN": {"on_each_member's_sign": {"agree": 2, "disagree": 0}, "on_each_pair's_order": {"agree": 1, "disagree": 0}, "mean_difference": -0.0445, "mean_absolute_difference_as_percent_of_the_mean_size": 8.9, "mean_absolute_difference_in_changes_between_members_as_percent_of_their_mean_size": 44.5}}}, {"quantity": "the ballistic conductance per area along [1-10], in 1/(fΩ m²)", "methods_and_checks": ["Plane-wave DFT in VASP, for perfect, free-standing cuts through the crystal, relaxed in r²SCAN, and scaled to each other method's lattice. The cover has one atom in each repeat of the bare film, or 7.9 per nm². It's perfectly ordered, so it changes the bands but scatters nothing. Its atoms lie 3.0 Å apart, in rows that are 4.2 Å apart and run at 0° to [001] and 90° to [1-10]. PBEsol+SOC has spin–orbit coupling. Sizes are nominal. The ballistic conductance counts the open channels at 300 K, and isn't a resistivity. It hasn't been checked against measurements."], "members": [{"member": "0.64 nm, of Al3Ir3N", "note": "In r²SCAN the cover is unstable to its molecules at this coverage.", "r²SCAN": 0.674, "PBEsol": 0.687, "RPBE": 0.661, "PBEsol+SOC": 0.633}, {"member": "1.06 nm, of Al5Ir5N", "note": "In r²SCAN the cover is unstable to its molecules at this coverage.", "r²SCAN": 0.414, "PBEsol": 0.428, "RPBE": 0.405, "PBEsol+SOC": 0.442}], "agreement": {"margin": 0.009, "all methods": {"on_each_member's_sign": {"agree": 2, "disagree": 0}, "on_each_pair's_order": {"agree": 1, "disagree": 0}}, "PBEsol against r²SCAN": {"on_each_member's_sign": {"agree": 2, "disagree": 0}, "on_each_pair's_order": {"agree": 1, "disagree": 0}, "mean_difference": 0.0135, "mean_absolute_difference_as_percent_of_the_mean_size": 2.5, "mean_absolute_difference_in_changes_between_members_as_percent_of_their_mean_size": 0.4}, "RPBE against r²SCAN": {"on_each_member's_sign": {"agree": 2, "disagree": 0}, "on_each_pair's_order": {"agree": 1, "disagree": 0}, "mean_difference": -0.011, "mean_absolute_difference_as_percent_of_the_mean_size": 2.0, "mean_absolute_difference_in_changes_between_members_as_percent_of_their_mean_size": 1.5}, "PBEsol+SOC against r²SCAN": {"on_each_member's_sign": {"agree": 2, "disagree": 0}, "on_each_pair's_order": {"agree": 1, "disagree": 0}, "mean_difference": -0.0065, "mean_absolute_difference_as_percent_of_the_mean_size": 6.3, "mean_absolute_difference_in_changes_between_members_as_percent_of_their_mean_size": 26.5}}}, {"quantity": "the adsorption energy over half a molecule, in eV", "methods_and_checks": ["Plane-wave DFT in VASP, for perfect, free-standing cuts through the crystal, relaxed in r²SCAN, and scaled to each other method's lattice. The cover has one atom in each repeat of the bare film, or 7.9 per nm². It's perfectly ordered, so it changes the bands but scatters nothing. Its atoms lie 3.0 Å apart, in rows that are 4.2 Å apart and run at 0° to [001] and 90° to [1-10]. PBEsol+SOC has spin–orbit coupling. Sizes are nominal. The ballistic conductance counts the open channels at 300 K, and isn't a resistivity. It hasn't been checked against measurements."], "members": [{"member": "0.64 nm, of Al3Ir3N", "note": "In r²SCAN the cover is unstable to its molecules at this coverage.", "r²SCAN": 0.63, "PBEsol": 0.54, "RPBE": 0.9}, {"member": "1.06 nm, of Al5Ir5N", "note": "In r²SCAN the cover is unstable to its molecules at this coverage.", "r²SCAN": 0.58, "PBEsol": 0.51, "RPBE": 0.86}], "agreement": {"margin": 0.03, "all methods": {"on_each_member's_sign": {"agree": 2, "disagree": 0}, "on_each_pair's_order": {"agree": 0, "disagree": 0, "too_close_to_tell": 1}}, "PBEsol against r²SCAN": {"on_each_member's_sign": {"agree": 2, "disagree": 0}, "on_each_pair's_order": {"agree": 0, "disagree": 0, "too_close_to_tell": 1}, "mean_difference": -0.08, "mean_absolute_difference_as_percent_of_the_mean_size": 13.2, "mean_absolute_difference_in_changes_between_members_as_percent_of_their_mean_size": 40.0}, "RPBE against r²SCAN": {"on_each_member's_sign": {"agree": 2, "disagree": 0}, "on_each_pair's_order": {"agree": 1, "disagree": 0}, "mean_difference": 0.275, "mean_absolute_difference_as_percent_of_the_mean_size": 45.5, "mean_absolute_difference_in_changes_between_members_as_percent_of_their_mean_size": 20.0}}}]}